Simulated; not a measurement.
{"series": "Selective deposition: Ru(EtCp)₂ [bis(ethylcyclopentadienyl)ruthenium] on a layer of each inhibitor on bare amorphous Al₂O₃", "what_changes": "the inhibitor", "about": "These values are gathered from the members' own records, and the series may have further members that aren't given here. A pair of members is compared in the methods that have both. The methods disagree on it if two put it in opposite orders, each by more than any stated margin, and it's otherwise too close to tell if one is within that margin. Signs are counted likewise. A percentage is null where the mean size is within the margin. Agreement between methods doesn't show that they're right.", "quantities": [{"quantity": "the whole precursor's adsorption energy on the full layer, in eV", "methods_and_checks": ["Plane-wave PAW DFT on slabs in the DFT code. Learned potentials proposed the structures, r²SCAN+rVV10 converged them, and any other method is a single point on those. Energies have no zero-point terms. Each member has the fastest of its searched reactions, by transition-state theory at 250 °C and 10 Pa, so the sort can change along the series. A product can fall back until its by-product leaves, or until a further step uses it up, which is assumed to take a second. An H atom that splits off an arriving molecule on a metal is assumed not to return. The layer is one packing in a small periodic cell, on an ideal slab, and a missing molecule repeats in every cell. A real layer has a range of gaps, and boundaries and dirt, and can spread aside to make room. A co-reactant can also change it, as by hydrolysing a silane's remaining ligands. So these numbers don't say whether a real film grows. No barrier in a layer has been checked against a measurement. Forty cases on layers were searched again, from another seed and with twice the effort. In r²SCAN+rVV10, 76 bound states moved by 0.06 eV on average (5% of the binding), and three were lower by 0.2 to 0.9 eV. 126 reactions' tops moved by 0.15 eV (13% of their mean distance from the gas's level): 12 were lower by 0.2 to 1.3 eV, and 14 higher by 0.2 to 1.0. So the fastest rate at 250 °C moved over a hundredfold on 17 of 75 faces. Both searches share their potentials and their rules for sites, and can miss the same path. These are calculated steps on ideal slabs, and no forecast of whether or where a film grows, even where the methods agree. A rule that we built on such steps called 22 of 50 published cases of selective deposition rightly (44%), where always saying “no selectivity” gets 25."], "members": [{"member": "SiMe₃(NMe₂) [(dimethylamino)trimethylsilane]", "r²SCAN+rVV10": -1.22, "rev-vdW-DF2": -1.12, "optB88-vdW": -1.53, "HSE06-D3(BJ)": -1.39, "ωB97M-V": -1.39}, {"member": "aniline", "r²SCAN+rVV10": -1.31, "rev-vdW-DF2": -1.18, "optB88-vdW": -1.65, "HSE06-D3(BJ)": -1.45, "ωB97M-V": -1.56}], "agreement": {"margin": 0.1, "all methods": {"on_each_member's_sign": {"agree": 2, "disagree": 0}, "on_each_pair's_order": {"agree": 0, "disagree": 0, "too_close_to_tell": 1}}, "rev-vdW-DF2 against r²SCAN+rVV10": {"on_each_member's_sign": {"agree": 2, "disagree": 0}, "on_each_pair's_order": {"agree": 0, "disagree": 0, "too_close_to_tell": 1}, "mean_difference": 0.115, "mean_absolute_difference_as_percent_of_the_mean_size": 9.1, "mean_absolute_difference_in_changes_between_members_as_percent_of_their_mean_size": null}, "optB88-vdW against r²SCAN+rVV10": {"on_each_member's_sign": {"agree": 2, "disagree": 0}, "on_each_pair's_order": {"agree": 0, "disagree": 0, "too_close_to_tell": 1}, "mean_difference": -0.325, "mean_absolute_difference_as_percent_of_the_mean_size": 25.7, "mean_absolute_difference_in_changes_between_members_as_percent_of_their_mean_size": null}, "HSE06-D3(BJ) against r²SCAN+rVV10": {"on_each_member's_sign": {"agree": 2, "disagree": 0}, "on_each_pair's_order": {"agree": 0, "disagree": 0, "too_close_to_tell": 1}, "mean_difference": -0.155, "mean_absolute_difference_as_percent_of_the_mean_size": 12.3, "mean_absolute_difference_in_changes_between_members_as_percent_of_their_mean_size": null}, "ωB97M-V against r²SCAN+rVV10": {"on_each_member's_sign": {"agree": 2, "disagree": 0}, "on_each_pair's_order": {"agree": 0, "disagree": 0, "too_close_to_tell": 1}, "mean_difference": -0.21, "mean_absolute_difference_as_percent_of_the_mean_size": 16.6, "mean_absolute_difference_in_changes_between_members_as_percent_of_their_mean_size": null}}}]}